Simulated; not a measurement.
{"formula": "Hf8RhPd3", "space_group": "P4/mmm", "property": "plasma frequency and Fermi velocity", "method": {"name": "r²SCAN", "program": "The DFT code and BoltzTraP2 26.3.1", "known_error": "In our tests on 28 metals, its plasma frequencies missed the measured ones by 13% in the median and were mostly too high, most of all in the magnets Fe and FeSn, at 1.7 and 2.6 times the measured."}, "notes": ["BoltzTraP2 interpolated the bands from 240 irreducible k-points. The sums over the Fermi surface are at 300 K, without spin–orbit coupling. The plasma frequency is Drude's, unscreened. All electrons are taken to have one mean free path λ, which isn't calculated. Correlations that make electrons heavier are left out."], "values": {"plasma_frequency_eV": 4.1, "rms_fermi_velocity_1e5_m_per_s": 4.33, "resistivity_times_mean_free_path_1e-16_ohm_m2": 13.5, "lowest_plasma_frequency_eV": 2.95, "highest_plasma_frequency_eV": 4.56, "resistivity_times_mean_free_path_along_best_axis_1e-16_ohm_m2": 11.2, "resistivity_times_mean_free_path_along_worst_axis_1e-16_ohm_m2": 22.6}, "structure": {"cell": {"a": 3.261, "c": 21.56}, "sites": [["Hf", "2g", 0, 0, 0.1685], ["Hf", "2g", 0, 0, 0.3276], ["Hf", "2h", 0.5, 0.5, 0.0759], ["Hf", "2h", 0.5, 0.5, 0.4203], ["Rh", "1a", 0, 0, 0], ["Pd", "1b", 0, 0, 0.5], ["Pd", "2h", 0.5, 0.5, 0.248]], "relaxed_in": "r²SCAN", "starting_structure": "a guess, made by putting other elements into another crystal's structure, and relaxing or resizing it with learned potentials"}, "ground_state": {"method": "r²SCAN", "program": "dft", "energy_above_hull_meV_per_atom": 1, "magnetic_order": "none"}, "notes_on_the_results": {"notes": ["The plasma frequency is 4.56 eV in the ab plane and 2.95 along c, with a root mean square of 4.10. On their own k-mesh, these sums have 0.65 states per eV and atom at the Fermi level.", "The resistivity times λ is 11.2 × 10⁻¹⁶ Ω m² in the ab plane and 22.6 along c, with a harmonic mean of 13.5."]}, "run_times": {"this_property": ["r²SCAN single point with band energies (12 atoms, 196 k-points, bands at 56 k-points): 31 s on 4 vCPUs (AMD EPYC).", "r²SCAN single point with band energies, 4 runs (12 atoms, 196 k-points): from 18 s (bands at 108 k-points) to 35 s (bands at 320 k-points) on 16 vCPUs, summing to 1.7 min.", "BoltzTraP2, band interpolation and Boltzmann transport, 3 runs (12 atoms, 9 bands): from 4 s (56 irreducible k-points) to 4 s (240 irreducible k-points) on 4 vCPUs (Intel Xeon), summing to 12 s.", "Together these used 31 vCPU-minutes."]}}